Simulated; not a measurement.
{"property": "local vibrational modes of a defect", "host": "4H-SiC", "formula": "SiC", "defect": "Be on a site of Si paired with an interstitial O", "symbol": "Be_Si–O_i", "charge": "0", "space_group_of_the_host": "P6_3mc", "series": ["Local modes of Be on a site of Si paired with another defect, in 4H-SiC", "Local modes of Be_Si–O_i in 4H-SiC, by charge", "Local modes of Be_Si–O_i(0) across hosts"], "method": "Every value is calculated by DFT, and not measured, in the plane-wave PAW program VASP 6.6.1, and is in the meta-GGA r²SCAN unless it's under another method's name. The cell has 160 sites, on the lattice of r²SCAN in our DFT code, with one mean-value k-point, a cutoff of 500 eV and the PAW files Be, C_GW_new, O_GW_new and Si. Each run began with a rough one in PBEsol. The form and spin that it starts from were the lowest at this charge in HSE06, in a search of many sites, shapes and spins in our DFT code, on an earlier build, in which this charge is stable for some Fermi levels. That leaves out states whose carrier spreads into the host's bands. Such a search misses a lower form in about 4% of cases. r²SCAN relaxed that start, and moved each light atom (O#2 and Be#1) by ±0.02 Å along three axes. The other force constants began as the perfect supercell's in r²SCAN, with guessed springs for new bonds. Those that a local mode needs were then calculated, by further moves along it, until at least 95% of it lay along calculated moves. That analysis is by our own code. To compare methods, r²SCAN, the screened hybrid HSE06 and the GGAs PBEsol and RPBE were each set to relax the defect in a cell of 96 sites with one k-point, and to move it there along the highest of those modes, up to three (only the highest of a degenerate set), allowing for a small change in their shape. All keep that one lattice. Each method's own would change its values. There is no dispersion term, spin–orbit coupling, temperature or zero-point expansion of the lattice.", "lab_check": "For modes of heavier atoms, r²SCAN passed a check against 45 measured lines in semiconductors, with none in an oxide. It found no mode for one. Its harmonic values of the rest were 2.0% off on average and 9% at worst, and its changes between defects in one host were 8% off, with the right sign in 269 of the 270 that were over 3%. HSE06 was about 2% off, and PBEsol and RPBE 3 to 4% too low. Over both H and heavier atoms, 45 isotope shifts were 4.6% off. Most of the measured lines were read in abstracts, reviews and tables, and no mode in a gap of the host's bands was among them.", "known_error": "Most defects' modes in such crystals differ by under 3% between this cell and a smaller one. But among those for which the smaller was given up, as here, they differed by up to 15%, and no cell larger than this one was tried. Harder PAW files at 950 eV changed 115 defects' modes by 0.5% on average and 7% at most. Moving every atom changed three defects' by at most 0.2%. A mode near a band's edge can count as local in one cell and not in another, and one can be missed if it's weakly localised, above all in a gap, or if it lies mostly on a displaced neighbour. Under 1,000 cm⁻¹ HSE06's values, which come from its forces, are now and then rough. ", "definitions": "A local mode here lies outside the perfect crystal's phonon bands (over 1% above their top, or in a gap and 2.5% clear of them), and has at least 30% of its kinetic energy on the light atoms and their neighbours. The defect's other atoms may have modes of their own, which are given apart, and only where they were calculated and lie over 2% above the bands. The point group is that of the atoms within about 3 Å of the defect, to 0.05 Å. Modes that it makes degenerate are given as one, at their mean, since the cell's shape and its k-points can split them, and can lower the point group too. Wavenumbers are harmonic unless they're called anharmonic, and are for each element's commonest isotope. Whether a mode shows in infrared absorption or Raman scattering isn't calculated. A light atom's force constants and own wavenumbers are with every other atom held, along its three principal axes, and aren't lines of a spectrum. Its quartiles are those of the wavenumbers among which its kinetic energy along that axis is shared once all atoms move. Inside the host's bands these are rough, since they rest mostly on the perfect crystal's force constants, and are no sharp lines. A small v is a vacancy.", "notes": ["A smaller cell, of 96 sites, was tried first and given up. A light atom's bond came out 1.0% off the search's."], "structure_in_r²SCAN": {"shape": "One Be lies 0.65 Å from a 4-fold site of Si, with 1 O at 1.50 Å and 2 C at 1.71 Å. One O lies 0.87 Å from a 4-fold site of Si, with 1 Be at 1.50 Å and 2 C at 1.58 Å. Those two atoms are 1.50 Å apart.", "point_group": "Cs", "atoms_Å": {"Be#1": "0.000 0.000 0.000", "O#2": "0.007 1.096 -1.018", "C#3": "1.499 1.606 -1.097", "C#4": "-1.486 1.599 -1.098", "C#5": "0.003 0.481 1.640", "C#6": "-0.001 -1.416 -0.959"}, "largest_force_left_eV/Å": 0.005}, "electrons_in_r²SCAN": {"net_spin_μB": 0, "least_gap_within_one_spin_at_the_k_point_eV": 2.69, "energies_of_other_net_spins_above_it_unrelaxed_with_96_sites_and_one_k_point_eV": {"2 μB": 2.68}}, "top_of_the_host's_phonon_bands_in_r²SCAN": "956 cm⁻¹, from the force constants of a perfect cell of 160 sites. Those lack the long-range field of the longest longitudinal optical waves, which may lie higher, or in a gap. Without that field a gap among the optical bands can also close, and a mode in it then isn't listed.", "local_modes": [{"r²SCAN_wavenumber_cm⁻¹": 1100, "degeneracy": 1, "lies": "15% above the host's phonon bands", "motion": "It's shared by Be#1 and O#2.", "shares_of_its_kinetic_energy": {"Be#1": 0.6, "O#2": 0.33, "C#5": 0.02}, "moves_for_a_longest_of_1": {"Be#1": "0.00 -0.59 0.80", "O#2": "0.00 0.45 -0.33", "C#3": "-0.01 -0.11 -0.02", "C#4": "0.00 -0.11 -0.02", "C#5": "0.00 -0.04 -0.17", "C#6": "0.00 -0.02 -0.06"}, "changes_of_bonds_with_those_moves": {"Be#1–O#2": 1.53, "O#2–C#4": -0.19, "O#2–C#3": -0.2, "Be#1–C#5": -0.78}, "direction_of_Be#1's_move": "36° from the c axis", "isotopes_in_r²SCAN": [{"change": "¹⁸O in place of ¹⁶O at O#2", "wavenumber_cm⁻¹": 1081, "shift_cm⁻¹": -19.4}, {"change": "¹³C in place of ¹²C at C#5", "wavenumber_cm⁻¹": 1099, "shift_cm⁻¹": -0.9}], "by_method_with_96_sites_and_one_k_point_cm⁻¹": {"r²SCAN": 1102, "HSE06": 1112, "PBEsol": 1075, "RPBE": 1077}, "methods'_range_as_%_of_their_mean": 3.4}, {"r²SCAN_wavenumber_cm⁻¹": 989, "degeneracy": 1, "lies": "3% above the host's phonon bands, but so near them that the longest longitudinal optical waves, which the cell lacks, may reach it", "shares_of_its_kinetic_energy": {"Be#1": 0.37, "C#5": 0.21, "C#6": 0.16}, "moves_for_a_longest_of_1": {"Be#1": "0.00 0.85 0.52", "O#2": "-0.01 -0.12 0.09", "C#3": "-0.01 -0.05 -0.06", "C#4": "0.01 -0.07 -0.06", "C#5": "0.00 -0.47 -0.45", "C#6": "-0.02 -0.39 -0.40"}, "changes_of_bonds_with_those_moves": {"Be#1–O#2": -0.42, "Be#1–C#5": -1.31, "Be#1–C#6": 1.55}, "direction_of_Be#1's_move": "58° from the c axis", "by_method_with_96_sites_and_one_k_point_cm⁻¹": {"r²SCAN": 997, "HSE06": 1014, "PBEsol": 995, "RPBE": 997}, "methods'_range_as_%_of_their_mean": 1.9}], "light_atoms_in_r²SCAN": [{"atom": "O#2", "neighbours_Å": {"Be#1": 1.496, "C#4": 1.578, "C#3": 1.579}, "principal_axes": [{"axis": "-0.01 -0.84 0.54", "force_constant_eV/Å²": 34.7, "own_wavenumber_cm⁻¹": 768, "quartiles_cm⁻¹": [380, 610, 1100]}, {"axis": "-1.00 0.01 0.00", "force_constant_eV/Å²": 13.4, "own_wavenumber_cm⁻¹": 478, "quartiles_cm⁻¹": [350, 470, 570]}, {"axis": "0.00 0.54 0.84", "force_constant_eV/Å²": 4.39, "own_wavenumber_cm⁻¹": 273, "quartiles_cm⁻¹": [180, 210, 270]}]}, {"atom": "Be#1", "neighbours_Å": {"O#2": 1.496, "C#5": 1.709, "C#6": 1.71}, "principal_axes": [{"axis": "0.00 0.63 -0.78", "force_constant_eV/Å²": 28.1, "own_wavenumber_cm⁻¹": 920, "quartiles_cm⁻¹": [560, 1100, 1100]}, {"axis": "0.00 -0.78 -0.63", "force_constant_eV/Å²": 20.5, "own_wavenumber_cm⁻¹": 787, "quartiles_cm⁻¹": [540, 840, 990]}, {"axis": "1.00 0.00 0.00", "force_constant_eV/Å²": 5.76, "own_wavenumber_cm⁻¹": 417, "quartiles_cm⁻¹": [360, 410, 450]}]}], "bonds_by_method_with_96_sites_and_one_k_point_Å": {"Be#1–O#2": {"r²SCAN": 1.496, "HSE06": 1.496, "PBEsol": 1.512, "RPBE": 1.513}}, "host_crystal": {"primitive_cell_Å": ["3.0779 0.0000 0.0000", "-1.5390 2.6655 0.0000", "0.0000 0.0000 10.0772"], "supercell_matrices": {"160 sites": [[0, 4, 0], [2, -1, -1], [-5, -2, 0]], "96 sites": [[4, 2, 0], [-2, 2, 0], [1, 2, 1]]}}, "run_times": ["r²SCAN relaxation, force constants and local modes, in VASP, in the small cell (97 atoms): 3,586 s on 16 vCPUs (Intel Xeon).", "r²SCAN relaxation, force constants and local modes, in VASP, in the main cell (161 atoms): 5,198 s on 16 vCPUs (AMD EPYC).", "r²SCAN relaxation and displacements, in VASP, in the small cell (97 atoms): 481 s on 16 vCPUs (AMD EPYC).", "HSE06 relaxation and displacements, in VASP, in the small cell (97 atoms): 1,604 s on 32 vCPUs (Intel Xeon).", "PBEsol relaxation and displacements, in VASP, in the small cell (97 atoms): 297 s on 16 vCPUs (Intel Xeon).", "RPBE relaxation and displacements, in VASP, in the small cell (97 atoms): 243 s on 16 vCPUs (Intel Xeon).", "r²SCAN single point at another spin, in VASP, in the small cell (97 atoms): 120 s on 16 vCPUs (AMD EPYC)."]}